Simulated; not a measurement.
{"series": "Selective deposition: MoCl₅ [molybdenum pentachloride] on a layer of MeSH [methanethiol] on each surface", "what_changes": "the surface", "about": "These values are gathered from the members' own records, and the series may have further members that aren't given here. A pair of members is compared in the methods that have both. The methods disagree on it if two put it in opposite orders, each by more than any stated margin, and it's otherwise too close to tell if one is within that margin. Signs are counted likewise. A percentage is null where the mean size is within the margin. Agreement between methods doesn't show that they're right.", "quantities": [{"quantity": "the whole precursor's adsorption energy on the full layer, in eV", "methods_and_checks": ["Plane-wave PAW DFT on slabs in the DFT code. Learned potentials proposed the structures, r²SCAN+rVV10 converged them, and any other method is a single point on those. Energies have no zero-point terms. Each member has the fastest of its searched reactions, by transition-state theory at 250 °C and 10 Pa, so the sort can change along the series. A product can fall back until its by-product leaves, or until a further step uses it up, which is assumed to take a second. An H atom that splits off an arriving molecule on a metal is assumed not to return. The layer is one packing in a small periodic cell, on an ideal slab, and a missing molecule repeats in every cell. A real layer has a range of gaps, and boundaries and dirt, and can spread aside to make room. A co-reactant can also change it, as by hydrolysing a silane's remaining ligands. So these numbers don't say whether a real film grows. No barrier in a layer has been checked against a measurement. Forty cases on layers were searched again, from another seed and with twice the effort. In r²SCAN+rVV10, 76 bound states moved by 0.06 eV on average (5% of the binding), and three were lower by 0.2 to 0.9 eV. 126 reactions' tops moved by 0.15 eV (13% of their mean distance from the gas's level): 12 were lower by 0.2 to 1.3 eV, and 14 higher by 0.2 to 1.0. So the fastest rate at 250 °C moved over a hundredfold on 17 of 75 faces. Both searches share their potentials and their rules for sites, and can miss the same path. These are calculated steps on ideal slabs, and no forecast of whether or where a film grows, even where the methods agree. A rule that we built on such steps called 22 of 50 published cases of selective deposition rightly (44%), where always saying “no selectivity” gets 25."], "members": [{"member": "amorphous Al₂O₃ with 7.2 OH per nm²", "r²SCAN+rVV10": -1.53, "rev-vdW-DF2": -1.42, "optB88-vdW": -1.64, "HSE06-D3(BJ)": -1.67}, {"member": "bare TiN(100)", "note": "It binds more strongly beyond a barrier to its entry. It's held by a transfer of charge, with no bond, and so this depends on its coverage.", "r²SCAN+rVV10": -1.57, "rev-vdW-DF2": -1.14, "optB88-vdW": -1.39}, {"member": "bare W(110)", "note": "It's held by a transfer of charge, with no bond, and so this depends on its coverage.", "r²SCAN+rVV10": -2.47, "rev-vdW-DF2": -1.86, "optB88-vdW": -2.09}]}, {"quantity": "the energy of the fastest reaction's top on the full layer, from the reactants, in eV"}, {"quantity": "the whole precursor's adsorption energy on the layer with one molecule missing, in eV", "methods_and_checks": ["Plane-wave PAW DFT on slabs in the DFT code. Learned potentials proposed the structures, r²SCAN+rVV10 converged them, and any other method is a single point on those. Energies have no zero-point terms. Each member has the fastest of its searched reactions, by transition-state theory at 250 °C and 10 Pa, so the sort can change along the series. A product can fall back until its by-product leaves, or until a further step uses it up, which is assumed to take a second. An H atom that splits off an arriving molecule on a metal is assumed not to return. The layer is one packing in a small periodic cell, on an ideal slab, and a missing molecule repeats in every cell. A real layer has a range of gaps, and boundaries and dirt, and can spread aside to make room. A co-reactant can also change it, as by hydrolysing a silane's remaining ligands. So these numbers don't say whether a real film grows. No barrier in a layer has been checked against a measurement. Forty cases on layers were searched again, from another seed and with twice the effort. In r²SCAN+rVV10, 76 bound states moved by 0.06 eV on average (5% of the binding), and three were lower by 0.2 to 0.9 eV. 126 reactions' tops moved by 0.15 eV (13% of their mean distance from the gas's level): 12 were lower by 0.2 to 1.3 eV, and 14 higher by 0.2 to 1.0. So the fastest rate at 250 °C moved over a hundredfold on 17 of 75 faces. Both searches share their potentials and their rules for sites, and can miss the same path. These are calculated steps on ideal slabs, and no forecast of whether or where a film grows, even where the methods agree. A rule that we built on such steps called 22 of 50 published cases of selective deposition rightly (44%), where always saying “no selectivity” gets 25."], "members": [{"member": "amorphous Al₂O₃ with 7.2 OH per nm²", "r²SCAN+rVV10": -1.69, "rev-vdW-DF2": -1.53, "optB88-vdW": -1.75, "HSE06-D3(BJ)": -1.95}, {"member": "bare TiN(100)", "note": "It binds more strongly beyond a barrier to its entry. It's held by a transfer of charge, with no bond, and so this depends on its coverage.", "r²SCAN+rVV10": -1.52, "rev-vdW-DF2": -1.13, "optB88-vdW": -1.36}, {"member": "bare W(110)", "note": "It's held by a transfer of charge, with no bond, and so this depends on its coverage.", "r²SCAN+rVV10": -2.66, "rev-vdW-DF2": -2.04, "optB88-vdW": -2.2}]}, {"quantity": "the energy of the fastest reaction's top on the layer with one molecule missing, from the reactants, in eV"}]}